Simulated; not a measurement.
{"property": "energy of slip along a plane", "host": "Ni3Ga", "host_structure": "L1₂", "slip": "slip by 1/6[1 1 -2] on (1 1 1)", "series": ["The slip by 1/6[1 1 -2] on (1 1 1) in L1₂ crystals", "Slip in L1₂ Ni3Ga"], "definition": "It's the generalised stacking-fault energy: the excess over the perfect crystal, for each unit of area, as the crystal above a plane slips on that below. Its highest value is the unstable fault energy, and isn't a dislocation's Peierls barrier. On the straight path the atoms and the cell relax only along the normal. No atom relaxes along the vector, and the plane keeps its smallest cell, so a lower route may exist. Where the plane has unlike gaps between its layers of atoms, the curve is for one of them, which the structure shows.", "method": "r²SCAN, with plane waves and PAW, in a leaning periodic cell of 44 atoms with no vacuum, and one slip plane in its 22 Å. The learned potential PET-MAD mapped 77 shifts, up to 0.5 Å to either side of the straight path. It found no route over 4% lower, and r²SCAN's top fell by under 2% when it was shaken and freed sideways. The plane waves faded out smoothly about a cutoff of 480 eV, with Gaussian smearing of 0.2 eV, and energies are taken to zero width. It was relaxed on 11×11×3 (generalised) k-points, and its energy is on 16×16×4 (generalised). r²SCAN gives the perfect crystal a moment of up to 0.33 μB an atom, though it isn't a magnet, so every run was without spin. PBEsol, RPBE and LDA repeated the highest points and the end as single points on r²SCAN's structures, at 360, 360 and 360 eV. The structures were scaled by 0.998 for PBEsol, 1.023 for RPBE and 0.987 for LDA, which brings the pure host to that functional's own volume. There is no spin–orbit coupling, and no vibration or temperature. Neighbours are listed out to 3.05 Å, or to 1.22 times the nearest one's distance if that is more.", "known_errors": "The energy of slip hasn't been checked against measurements. Cells half as long again moved six curves' tops by 0.3% on average. A search on a wider grid, with about four times the points, found no lower unbroken path for any of 20 curves drawn at random.", "geometry_r2SCAN": {"vector_in_the_printed_cells_ang": [-1.25, -0.722, 0.0], "its_length_ang": 1.443, "gap_between_the_atomic_planes_ang": 2.041}, "straight_path": {"highest_energy_mJ_per_m2": {"r2SCAN": 245, "PBEsol": 232, "RPBE": 200, "LDA": 236}, "agreement": "The methods agree on the sign. They span 45, or 20% of their mean size.", "its_share_of_the_vector": 0.55, "steepest_slope_r2SCAN_GPa": 4.86, "curve_r2SCAN": {"share_of_the_vector": [0.1, 0.2, 0.3, 0.4, 0.5, 0.55, 0.6, 0.7, 0.8, 0.9, 1.0], "energy_mJ_per_m2": [26.6, 87.7, 156, 211, 241, 245, 242, 221, 193, 181, 215], "restoring_stress_GPa": [3.42, 4.86, 4.59, 3.17, 1.22, 0.23, -0.66, -1.84, -1.64, 0.47, 4.53], "expansion_along_the_normal_ang": [0.01, 0.02, 0.03, 0.04, 0.04, 0.04, 0.04, 0.03, 0.02, 0.01, 0.02], "shortest_distance_across_the_plane_ang": ["Ni–Ga 2.47", "Ga–Ni 2.45", "Ni–Ni 2.44", "Ni–Ni 2.43", "Ni–Ni 2.43", "Ni–Ni 2.43", "Ni–Ni 2.43", "Ni–Ni 2.43", "Ni–Ni 2.43", "Ni–Ni 2.45", "Ni–Ni 2.46"]}, "at_the_highest_point_r2SCAN": {"on_the_coarser_mesh_mJ_per_m2": 244, "nearest_inequivalent_atoms": [{"element": "Ga", "height_ang": -3.04, "neighbours_ang": "1 Ni at 2.473, 8 Ni at 2.501, 1 Ni at 2.507, 2 Ni at 2.520", "bader_charge_e": 0.46}, {"element": "Ga", "height_ang": -1.05, "neighbours_ang": "2 Ni at 2.442, 1 Ni at 2.466, 2 Ni at 2.473, 6 Ni at 2.501, 1 Ga at 3.015", "bader_charge_e": 0.43}, {"element": "Ni", "height_ang": -1.03, "neighbours_ang": "2 Ni at 2.428, 1 Ga at 2.473, 2 Ni at 2.486, 2 Ga at 2.500, 4 Ni at 2.500, 1 Ni at 2.992", "bader_charge_e": -0.13}, {"element": "Ni", "height_ang": -0.97, "neighbours_ang": "1 Ni at 2.428, 1 Ga at 2.442, 4 Ni at 2.500, 2 Ga at 2.501, 1 Ga at 2.520, 1 Ni at 2.526, 1 Ni at 2.533, 1 Ni at 2.911, 1 Ni at 3.016", "bader_charge_e": -0.15}, {"element": "Ni", "height_ang": 1.11, "neighbours_ang": "2 Ni at 2.428, 1 Ga at 2.473, 2 Ni at 2.486, 2 Ga at 2.500, 4 Ni at 2.500, 1 Ni at 2.992", "bader_charge_e": -0.13}, {"element": "Ga", "height_ang": 1.12, "neighbours_ang": "2 Ni at 2.442, 1 Ni at 2.466, 2 Ni at 2.473, 6 Ni at 2.501, 1 Ga at 3.015", "bader_charge_e": 0.43}], "cell_ang": [[5.0, 0.0, 0.0], [2.5, 4.33, 0.0], [-0.687, 2.49, 22.496]], "atoms_ang": ["Ni 3.750 3.608 0.997", "Ni 5.000 1.443 0.997", "Ni 6.250 3.608 0.996", "Ga 2.500 1.443 0.996", "Ni 3.750 0.722 3.037", "Ni 2.500 2.887 3.037", "Ni 1.250 0.722 3.039", "Ga 5.000 2.887 3.036", "Ni 1.250 2.165 5.081", "Ni 5.000 4.330 5.081", "Ni 3.750 2.165 5.075", "Ga 2.500 4.330 5.074", "Ni 3.750 3.608 7.110", "Ni 5.000 1.443 7.110", "Ni 6.250 3.608 7.119", "Ga 2.500 1.443 7.126", "Ni 6.250 5.051 9.192", "Ni 2.500 2.887 9.192", "Ni 3.750 5.051 9.134", "Ga 5.000 2.887 9.118", "Ni 0.562 1.768 11.215", "Ni 4.312 3.933 11.215", "Ni 3.062 1.768 11.273", "Ga 1.812 3.933 11.289", "Ni 3.062 3.211 13.297", "Ni 6.812 5.376 13.297", "Ni 5.562 3.211 13.288", "Ga 4.312 5.376 13.281", "Ni 5.562 4.655 15.326", "Ni 1.812 2.490 15.326", "Ni 3.062 4.655 15.331", "Ga 4.312 2.490 15.333", "Ni 3.062 6.098 17.369", "Ni 4.312 3.933 17.369", "Ni 5.562 6.098 17.368", "Ga 1.812 3.933 17.371", "Ni 3.062 3.211 19.410", "Ni 1.812 5.376 19.410", "Ni 0.562 3.211 19.411", "Ga 4.312 5.376 19.410", "Ni 5.562 4.655 21.451", "Ni 1.812 2.490 21.451", "Ni 3.062 4.655 21.451", "Ga 4.312 2.490 21.451"]}}, "straight_path's_end": "It still bears a restoring stress of +4.5 GPa in r²SCAN, so it isn't at a minimum, and its energy would fall if it relaxed along the vector.", "energy_at_the_straight_path's_end_mJ_per_m2": {"r2SCAN": 215, "PBEsol": 183, "RPBE": 169, "LDA": 184}, "perfect_crystal_r2SCAN": {"space_group": "Pm-3m (221)", "unstrained_cell_to_which_the_indices_refer": {"a_ang": 3.535, "b_ang": 3.535, "c_ang": 3.535, "alpha": 90.0, "beta": 90.0, "gamma": 90.0}, "bulk_modulus_at_fixed_shape_and_sites_GPa": 206, "atoms": [{"element": "Ni", "neighbours_ang": "4 Ga at 2.500, 8 Ni at 2.500", "bader_charge_e": -0.15}, {"element": "Ga", "neighbours_ang": "12 Ni at 2.500", "bader_charge_e": 0.46}]}, "run_times": ["r²SCAN relaxation of the perfect crystal, in the DFT code (4 atoms): 32 s on 8 vCPUs (AMD EPYC).", "a search of paths of slip on the learned potential PET-MAD (24 atoms): 25 s on 16 vCPUs (AMD EPYC).", "r²SCAN single points of the perfect crystal, in the DFT code (44 atoms): 1,054 s on 8 vCPUs (AMD EPYC 9755).", "r²SCAN relaxations and single points along a slip, in the DFT code, 11 runs (44 atoms): 780 to 1,324 s each on 16 vCPUs (AMD EPYC 9755, Intel Xeon 6975P-C, Intel Xeon Platinum 8375C).", "r²SCAN relaxations and single points along a slip, in the DFT code (44 atoms): 57 s on one H100.", "PBEsol search for the perfect crystal's volume, in the DFT code (4 atoms): 5 s on 8 vCPUs (AMD EPYC).", "PBEsol single points on r²SCAN's structures, in the DFT code (44 atoms): 506 s on 16 vCPUs (AMD EPYC 9755).", "RPBE search for the perfect crystal's volume, in the DFT code (4 atoms): 9 s on 8 vCPUs (AMD EPYC).", "RPBE single points on r²SCAN's structures, in the DFT code (44 atoms): 425 s on 16 vCPUs (AMD EPYC 9755).", "LDA search for the perfect crystal's volume, in the DFT code (4 atoms): 6 s on 8 vCPUs (AMD EPYC).", "LDA single points on r²SCAN's structures, in the DFT code (44 atoms): 469 s on 16 vCPUs (AMD EPYC 9755)."]}